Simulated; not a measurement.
{"material": "R-3m Ba₃P₂O₈(01-15) on I-4 ZnAl₂Se₄(100)", "family": "junctions of semiconductors and insulators", "design": {"substrate": "ZnAl2Se4", "film": "Ba3P2O8", "fit": 1}, "method": "One abrupt interface between two stoichiometric slabs in vacuum, at 0 K, with the film strained to the substrate. Indices are on the axes of each space group's standard setting. Each crystal was relaxed beforehand in r²SCAN+rVV10 in VASP. The learned potential PET-MAD ranked its faces and endings, and with D3 chose the arrangement, and but for magnetic metals and some other magnets set the film's thinning and inner displacements and each slab's far face, which DFT holds as they are. r²SCAN+rVV10 in our DFT code (PAW, 480 eV, dipole correction) relaxed up to 6 Å on each side of the interface, and the same atoms of each slab alone, for up to three pairs of endings. The values are those of the pair with the highest work of separation less the cost of its two cuts, which is the potential's less what the bare slabs gain in DFT. Band edges are those of the unstrained bulk crystals in HSE06, plus any spin–orbit shift from r²SCAN in VASP, lined up by the atoms' potentials in each slab's middle, and followed to the interface along any field there.", "check_against_measurements": {"summary": "The valence offsets were compared with published measurements on 103 pairs, whatever face was measured, and the conduction offsets on 40, many of them derived from measured gaps. They were 0.91 and 0.93 eV off (root mean square). Half of the valence offsets were within 0.38 eV, but 19 missed by over 1 eV, and the worst by 3.9 eV. Sorted afterwards, those with a face that is said to be made neutral by a partly filled plane, or with a warning of a field, did no better than predicting no change, and those with a gap of over 6 eV were about 1.2 eV off. The work and the dipole are unchecked. About a fifth of the library was added after this comparison: most of its magnets, ordered alloys and semimetals, every crystal of over 24 atoms, and those with Pr, Nd or a noble gas.", "properties": {"valence offset": {"bar": "missed, with a mean error in a change of 0.92 eV, against a bar of 0.35 and 1.76 for predicting no change", "least_change_taken_as_resolved": "0.95 eV"}, "conduction offset": {"bar": "missed, with a mean error in a change of 0.70 eV, against a bar of 0.35 and 1.42 for predicting no change", "least_change_taken_as_resolved": "0.95 eV"}}}, "known_limit": "Our DFT code often warns that a k-mesh, which is shifted off Γ, lacks the crystal's symmetry. For 107 bulk crystals with that warning, the HSE06 gaps were within 0.1 eV of VASP's. Its effect on the slabs is untested.", "warnings": ["Nothing tests how far the two crystals would react in time, or whether this interface could be grown. Other faces, endings or oxygen contents can give very different values."], "caution": "Some of these results are doubtful; see the notes after them.", "substrate": {"formula": "ZnAl2Se4", "space_group": "I-4", "lattice_lengths_A": [5.543, 5.543, 10.852], "face": "(100)", "cells_in_the_ending": 1, "outer_planes_before_relaxing": "Se₂, ZnAl₂ at 1.5 Å, Se₄ at 2.8 Å (the cut goes through a plane of Se₄, and leaves it partly filled, with Se₂)", "on_the_relaxed_bare_face": "each element's outermost atom lies at a depth of 0.0 Å for Se, 1.3 Å for Al and 1.8 Å for Zn", "hse06_gap_eV": 3.23, "r2scan_rvv10_gap_without_spin_orbit_coupling_eV": 2.89, "spin_orbit_coupling_included": true, "bare_ionisation_energy_eV": 7.28, "bare_electron_affinity_eV": 4.05}, "film": {"formula": "Ba3P2O8", "space_group": "R-3m", "lattice_lengths_A": [5.575, 5.575, 20.902], "face": "(01-15)", "cells_in_the_ending": 1, "outer_planes_before_relaxing": "O₃, O at 0.6 Å, Ba₃P₂ at 1.0 Å, O at 1.5 Å", "on_the_relaxed_bare_face": "each element's outermost atom lies at a depth of 0.0 Å for O, 0.9 Å for Ba and 0.9 Å for P", "note": "The lattice lengths are the unstrained crystal's, and the bare levels the strained film's.", "hse06_gap_eV": 7.06, "r2scan_rvv10_gap_without_spin_orbit_coupling_eV": 5.98, "spin_orbit_coupling_included": true, "bare_ionisation_energy_eV": 7.33, "bare_electron_affinity_eV": 0.27}, "fit": "2 cells of Ba₃P₂O₈(01-15) on 2 of ZnAl₂Se₄(100), with [2-1-10] along [010], in 120.3 Å² and 254 atoms; the film is strained by +1.9% and −0.6% in the plane and −0.4% along its normal", "values": {"valence_offset_eV": 0.26, "conduction_offset_eV": 4.09, "work_of_separation_J_per_m2": 0.28, "shortest_distance_across_A": 3.1, "interface_dipole_eV": 0.31, "alignment": "staggered (type II), with the lower conduction edge in ZnAl₂Se₄ and the higher valence edge in Ba₃P₂O₈"}, "standard_errors": {}, "definitions": {"valence_offset_eV": "The film's valence edge less the substrate's.", "conduction_offset_eV": "The film's conduction edge less the substrate's.", "work_of_separation_J_per_m2": "The energy to part the interface into two relaxed slabs, with the film still strained.", "shortest_distance_across_A": "The shortest distance between an atom of the substrate and one of the film.", "interface_dipole_eV": "How far joining raises the film's levels against the substrate's, from where a common vacuum level puts them."}, "search": ["the learned potential PET-MAD, with D3's dispersion, relaxed 32 placings, and has a work of separation of 0.32 J/m² for this one", "ZnAl₂Se₄ ends, before relaxing and in one cell of its face, in Se₂, ZnAl₂ at 1.5 Å, Se₄ at 2.8 Å (the cut goes through a plane of Se₄, and leaves it partly filled, with Se₂)", "Ba₃P₂O₈ ends, before relaxing and in one cell of its face, in O₃, O at 0.6 Å, Ba₃P₂ at 1.0 Å, O at 1.5 Å"], "other_endings": [], "bonding": "shortest distance across 3.10 Å (O–Se, the film's atom first); contacts within 1.17 times their covalent radii and 0.7 Å of both atoms' shortest: Ba–Se 5.0 per nm² at 3.43–3.66 Å", "structure": {"cell_A": [[5.543, 0.0, 0.0], [0.0, 21.704, 0.0], [0.0, 0.0, 53.76]], "symbols": "Se Se Zn Al Al Se Se Se Se Zn Al Al Se Se Se Se Zn Al Al Se Se Se Se Zn Al Al Se Se Se Se Zn Al Al Se Se Se Se Zn Al Al Se Se Se Se Zn Al Al Se Se Se Se Zn Al Al Se Se Se Se Zn Al Al Se Se Se Se Zn Al Al Se Se Se Se Zn Al Al Se Se Se Se Zn Al Al Se Se Se Se Zn Al Al Se Se Se Se Zn Al Al Se Se O O O O Ba P Ba P Ba O O O O O O O O Ba P Ba P Ba O O O O O O O O Ba P Ba P Ba O O O O O O O O Ba P Ba P Ba O O O O O O O O Ba P Ba P Ba O O O O O O O O Ba P Ba P Ba O O O O O O O O Ba P Ba P Ba O O O O O O O O Ba P Ba P Ba O O O O O O O O Ba P Ba P Ba O O O O O O O O Ba P Ba P Ba O O O O O O O O Ba P Ba P Ba O O O O O O O O Ba P Ba P Ba O O O O", "substrate_atoms": 98, "positions_from_the_learned_potential_A": [[1.46, 1.28, 7.16], [4.11, 4.14, 7.27], [0.35, 11.31, 8.99], [5.17, 4.98, 9.09], [2.74, 2.65, 8.5], [4.13, 6.88, 10.05], [1.45, 9.42, 10.1], [1.42, 3.95, 10.17], [4.1, 1.47, 10.2], [2.76, 5.45, 11.55], [2.79, 10.84, 11.52], [0.01, 8.15, 11.53], [1.37, 1.41, 12.85], [4.23, 3.99, 12.9], [4.08, 9.42, 12.93], [1.4, 6.86, 12.99], [0.0, 0.0, 14.3], [5.54, 5.43, 14.3], [2.77, 2.71, 14.3], [4.14, 6.86, 15.61], [1.46, 9.42, 15.67], [1.31, 3.99, 15.71], [4.17, 1.43, 15.76], [2.77, 5.43, 17.07], [2.77, 0.0, 17.07], [0.0, 8.14, 17.07], [1.37, 1.43, 18.39], [4.23, 3.99, 18.44], [4.08, 9.42, 18.48], [1.4, 6.86, 18.53], [0.0, 0.0, 19.85], [0.0, 5.43, 19.85], [2.77, 2.71, 19.85], [4.15, 6.89, 21.16], [1.45, 9.41, 21.23], [1.33, 4.02, 21.26], [4.18, 1.41, 21.31], [2.78, 5.49, 22.59], [2.77, 21.66, 22.59], [5.54, 8.15, 22.64], [1.45, 1.46, 23.9], [4.19, 3.98, 23.92], [4.07, 9.39, 24.08], [1.42, 6.91, 24.15], [5.25, 0.38, 25.1], [0.35, 5.03, 25.09], [2.85, 2.67, 25.51], [1.52, 4.11, 26.8], [4.02, 1.22, 26.87], [1.46, 12.13, 7.16], [4.11, 14.99, 7.27], [0.35, 0.46, 8.99], [5.17, 15.83, 9.09], [2.74, 13.5, 8.5], [4.13, 17.73, 10.05], [1.45, 20.27, 10.1], [1.42, 14.81, 10.17], [4.1, 12.32, 10.2], [2.76, 16.3, 11.55], [2.79, 21.69, 11.52], [0.01, 19.0, 11.53], [1.37, 12.27, 12.85], [4.23, 14.84, 12.9], [4.08, 20.27, 12.93], [1.4, 17.71, 12.99], [0.0, 10.85, 14.3], [5.54, 16.28, 14.3], [2.77, 13.56, 14.3], [4.14, 17.71, 15.61], [1.46, 20.27, 15.67], [1.31, 14.84, 15.71], [4.17, 12.29, 15.76], [2.77, 16.28, 17.07], [2.77, 10.85, 17.07], [0.0, 18.99, 17.07], [1.37, 12.29, 18.39], [4.23, 14.84, 18.44], [4.08, 20.27, 18.48], [1.4, 17.71, 18.53], [0.0, 10.85, 19.85], [0.0, 16.28, 19.85], [2.77, 13.56, 19.85], [4.13, 17.74, 21.13], [1.45, 20.25, 21.2], [1.3, 14.85, 21.26], [4.17, 12.26, 21.32], [2.74, 16.35, 22.55], [2.77, 10.82, 22.63], [5.52, 19.01, 22.6], [1.46, 12.29, 23.99], [4.06, 14.82, 23.92], [4.07, 20.24, 24.05], [1.38, 17.75, 24.1], [5.23, 11.22, 25.16], [0.29, 15.86, 24.98], [2.78, 13.57, 25.61], [1.38, 15.04, 26.79], [4.14, 12.23, 26.93], [2.41, 5.26, 46.6], [4.09, 1.82, 46.4], [1.51, 1.73, 46.52], [5.47, 18.61, 46.02], [2.71, 18.98, 45.48], [2.77, 1.57, 45.67], [0.16, 3.84, 45.72], [2.65, 6.28, 45.5], [5.53, 21.52, 45.47], [2.79, 0.04, 45.23], [1.46, 6.14, 44.48], [4.0, 5.99, 44.75], [2.67, 2.46, 44.41], [5.53, 1.33, 43.39], [1.25, 19.82, 43.42], [4.26, 19.83, 43.4], [5.54, 3.83, 42.95], [2.78, 4.37, 42.64], [5.53, 19.62, 42.54], [2.76, 0.21, 42.44], [5.54, 2.42, 42.31], [0.0, 6.8, 42.22], [0.0, 18.17, 41.98], [4.28, 2.26, 41.42], [1.26, 2.26, 41.42], [5.54, 20.64, 41.39], [2.77, 19.43, 40.3], [1.26, 5.25, 40.27], [4.28, 5.25, 40.27], [2.77, 0.2, 39.69], [5.54, 0.67, 39.4], [5.54, 5.05, 39.39], [5.54, 18.17, 39.27], [2.77, 20.45, 39.15], [2.77, 3.11, 39.14], [5.54, 3.59, 38.84], [1.51, 20.24, 38.27], [4.03, 20.24, 38.27], [5.54, 6.06, 38.24], [2.77, 4.86, 37.15], [4.03, 1.53, 37.12], [1.51, 1.53, 37.12], [5.54, 18.18, 36.54], [2.77, 18.66, 36.25], [2.77, 1.33, 36.24], [5.54, 3.6, 36.12], [2.77, 5.87, 36.0], [5.54, 21.1, 35.99], [2.77, 21.58, 35.69], [1.51, 5.67, 35.12], [4.03, 5.66, 35.12], [2.77, 2.34, 35.09], [5.54, 1.14, 34.01], [1.26, 19.51, 33.97], [4.28, 19.51, 33.97], [5.53, 3.6, 33.41], [2.76, 4.11, 33.14], [5.54, 19.35, 33.08], [2.75, 21.55, 32.92], [5.52, 2.15, 32.85], [0.0, 6.56, 32.74], [2.77, 7.09, 32.44], [4.25, 1.94, 32.0], [1.24, 1.96, 31.97], [5.53, 20.43, 31.99], [2.76, 19.28, 30.97], [1.19, 4.96, 30.68], [4.19, 4.84, 30.93], [2.72, 0.0, 30.18], [5.5, 0.26, 29.87], [5.39, 4.65, 29.93], [2.87, 7.04, 29.64], [2.73, 20.19, 29.71], [2.69, 2.77, 29.85], [5.42, 3.17, 29.47], [1.44, 19.97, 28.92], [4.02, 19.99, 28.91], [5.16, 5.65, 28.8], [5.18, 16.11, 46.6], [1.32, 12.67, 46.4], [4.28, 12.58, 46.52], [2.7, 7.76, 46.02], [5.49, 8.13, 45.48], [5.54, 12.42, 45.67], [2.93, 14.69, 45.72], [5.43, 17.13, 45.5], [2.76, 10.67, 45.47], [0.02, 10.89, 45.23], [4.24, 16.99, 44.48], [1.23, 16.84, 44.75], [5.44, 13.31, 44.41], [2.76, 12.18, 43.39], [4.02, 8.97, 43.42], [1.49, 8.98, 43.4], [2.77, 14.68, 42.95], [0.01, 15.22, 42.64], [2.76, 8.77, 42.54], [5.53, 11.06, 42.44], [2.77, 13.27, 42.31], [2.77, 17.66, 42.22], [2.77, 7.32, 41.98], [1.51, 13.11, 41.42], [4.03, 13.11, 41.42], [2.77, 9.78, 41.39], [5.54, 8.58, 40.3], [4.03, 16.11, 40.27], [1.51, 16.1, 40.27], [5.54, 11.05, 39.69], [2.77, 11.53, 39.4], [2.77, 15.9, 39.39], [2.77, 7.32, 39.27], [5.54, 9.59, 39.15], [5.54, 13.97, 39.14], [2.77, 14.45, 38.84], [4.28, 9.39, 38.27], [1.26, 9.39, 38.27], [2.77, 16.91, 38.24], [5.54, 15.71, 37.15], [1.26, 12.38, 37.12], [4.28, 12.38, 37.12], [2.77, 7.33, 36.54], [5.54, 7.8, 36.25], [5.54, 12.18, 36.24], [2.77, 14.45, 36.12], [5.54, 16.72, 36.0], [2.77, 10.24, 35.99], [5.54, 10.72, 35.69], [4.28, 16.52, 35.12], [1.26, 16.52, 35.12], [5.54, 13.19, 35.09], [2.77, 11.99, 34.01], [4.03, 8.66, 33.97], [1.51, 8.66, 33.97], [2.78, 14.44, 33.41], [0.01, 14.94, 33.13], [2.77, 8.5, 33.08], [0.02, 10.7, 32.91], [2.79, 13.0, 32.84], [2.76, 17.39, 32.75], [5.54, 17.93, 32.45], [1.53, 12.81, 31.96], [4.06, 12.78, 31.99], [2.77, 9.59, 32.0], [5.53, 8.44, 30.97], [4.13, 15.65, 30.98], [1.6, 15.83, 30.66], [0.05, 10.84, 30.14], [2.82, 11.08, 29.87], [2.96, 15.52, 29.94], [5.46, 17.94, 29.7], [0.03, 9.32, 29.7], [0.1, 13.64, 29.81], [2.9, 14.06, 29.42], [4.3, 9.11, 28.89], [1.33, 9.08, 28.93], [3.25, 16.55, 28.86]], "relaxed_positions_A": [[1.46, 1.28, 7.16], [4.11, 4.14, 7.27], [0.35, 11.31, 8.99], [5.17, 4.98, 9.09], [2.74, 2.65, 8.5], [4.13, 6.88, 10.05], [1.45, 9.42, 10.1], [1.42, 3.95, 10.17], [4.1, 1.47, 10.2], [2.76, 5.45, 11.55], [2.79, 10.84, 11.52], [0.01, 8.15, 11.53], [1.37, 1.41, 12.85], [4.23, 3.99, 12.9], [4.08, 9.42, 12.93], [1.4, 6.86, 12.99], [0.0, 0.0, 14.3], [5.54, 5.43, 14.3], [2.77, 2.71, 14.3], [4.14, 6.86, 15.61], [1.46, 9.42, 15.67], [1.31, 3.99, 15.71], [4.17, 1.43, 15.76], [2.77, 5.43, 17.07], [2.77, 0.0, 17.07], [0.0, 8.14, 17.07], [1.37, 1.43, 18.39], [4.23, 3.99, 18.44], [4.08, 9.42, 18.48], [1.4, 6.86, 18.53], [0.0, 0.0, 19.85], [0.0, 5.43, 19.85], [2.77, 2.71, 19.85], [4.15, 6.89, 21.16], [1.45, 9.41, 21.23], [1.33, 4.02, 21.26], [4.17, 1.41, 21.3], [2.78, 5.5, 22.62], [2.76, 21.66, 22.6], [5.53, 8.15, 22.65], [1.44, 1.47, 23.87], [4.2, 3.99, 23.93], [4.07, 9.39, 24.08], [1.41, 6.9, 24.16], [5.27, 0.38, 25.13], [0.31, 5.06, 25.18], [2.85, 2.67, 25.5], [1.52, 4.09, 26.82], [3.97, 1.17, 26.86], [1.46, 12.13, 7.16], [4.11, 14.99, 7.27], [0.35, 0.46, 8.99], [5.17, 15.83, 9.09], [2.74, 13.5, 8.5], [4.13, 17.73, 10.05], [1.45, 20.27, 10.1], [1.42, 14.81, 10.17], [4.1, 12.32, 10.2], [2.76, 16.3, 11.55], [2.79, 21.69, 11.52], [0.01, 19.0, 11.53], [1.37, 12.27, 12.85], [4.23, 14.84, 12.9], [4.08, 20.27, 12.93], [1.4, 17.71, 12.99], [0.0, 10.85, 14.3], [5.54, 16.28, 14.3], [2.77, 13.56, 14.3], [4.14, 17.71, 15.61], [1.46, 20.27, 15.67], [1.31, 14.84, 15.71], [4.17, 12.29, 15.76], [2.77, 16.28, 17.07], [2.77, 10.85, 17.07], [0.0, 18.99, 17.07], [1.37, 12.29, 18.39], [4.23, 14.84, 18.44], [4.08, 20.27, 18.48], [1.4, 17.71, 18.53], [0.0, 10.85, 19.85], [0.0, 16.28, 19.85], [2.77, 13.56, 19.85], [4.13, 17.74, 21.11], [1.45, 20.25, 21.18], [1.3, 14.85, 21.25], [4.17, 12.26, 21.31], [2.75, 16.36, 22.56], [2.76, 10.83, 22.64], [5.51, 19.01, 22.59], [1.46, 12.3, 23.99], [4.08, 14.82, 23.9], [4.07, 20.24, 24.04], [1.37, 17.75, 24.09], [5.24, 11.22, 25.19], [0.28, 15.86, 25.0], [2.8, 13.59, 25.62], [1.42, 15.09, 26.8], [4.14, 12.24, 26.94], [2.42, 5.25, 46.59], [4.1, 1.81, 46.39], [1.52, 1.72, 46.51], [5.48, 18.6, 46.01], [2.73, 18.97, 45.47], [2.78, 1.56, 45.67], [0.17, 3.83, 45.72], [2.67, 6.27, 45.5], [5.54, 21.51, 45.47], [2.8, 0.03, 45.22], [1.48, 6.13, 44.48], [4.01, 5.98, 44.74], [2.68, 2.45, 44.4], [5.54, 1.32, 43.39], [1.26, 19.81, 43.41], [4.27, 19.82, 43.39], [5.55, 3.82, 42.95], [2.8, 4.36, 42.63], [5.54, 19.61, 42.53], [2.77, 0.2, 42.43], [5.55, 2.41, 42.3], [0.01, 6.79, 42.21], [0.01, 18.16, 41.97], [4.29, 2.25, 41.41], [1.27, 2.25, 41.41], [5.55, 20.62, 41.38], [2.78, 19.42, 40.3], [1.27, 5.24, 40.26], [4.29, 5.24, 40.26], [2.78, 0.19, 39.68], [5.55, 0.66, 39.39], [5.55, 5.04, 39.38], [5.55, 18.16, 39.26], [2.78, 20.44, 39.14], [2.78, 3.1, 39.13], [5.55, 3.58, 38.83], [1.52, 20.23, 38.26], [4.04, 20.23, 38.26], [5.55, 6.05, 38.23], [2.78, 4.85, 37.15], [4.04, 1.52, 37.11], [1.52, 1.52, 37.11], [5.55, 18.17, 36.54], [2.78, 18.65, 36.24], [2.78, 1.32, 36.24], [5.55, 3.59, 36.11], [2.78, 5.86, 35.99], [5.55, 21.09, 35.98], [2.78, 21.57, 35.69], [1.52, 5.65, 35.11], [4.04, 5.65, 35.11], [2.78, 2.33, 35.08], [5.55, 1.13, 34.0], [1.27, 19.5, 33.96], [4.29, 19.5, 33.96], [5.54, 3.6, 33.4], [2.78, 4.11, 33.16], [5.55, 19.32, 33.08], [2.76, 21.55, 32.94], [5.53, 2.14, 32.85], [0.02, 6.53, 32.75], [2.78, 7.04, 32.46], [4.26, 1.94, 31.99], [1.25, 1.95, 31.96], [5.55, 20.38, 31.96], [2.78, 19.25, 30.91], [1.19, 5.01, 30.57], [4.21, 4.85, 30.92], [2.73, -0.0, 30.18], [5.5, 0.28, 29.9], [5.37, 4.66, 29.87], [2.91, 7.12, 29.72], [2.74, 20.19, 29.67], [2.7, 2.79, 29.88], [5.42, 3.16, 29.46], [1.45, 19.99, 28.89], [4.03, 20.02, 28.86], [5.06, 5.59, 28.71], [5.19, 16.1, 46.59], [1.33, 12.66, 46.39], [4.29, 12.57, 46.51], [2.71, 7.75, 46.01], [5.5, 8.12, 45.47], [5.55, 12.41, 45.67], [2.95, 14.68, 45.72], [5.44, 17.12, 45.5], [2.77, 10.66, 45.47], [0.03, 10.88, 45.22], [4.25, 16.98, 44.48], [1.24, 16.83, 44.74], [5.45, 13.3, 44.4], [2.77, 12.17, 43.39], [4.03, 8.96, 43.41], [1.5, 8.96, 43.39], [2.78, 14.67, 42.95], [0.02, 15.21, 42.63], [2.77, 8.76, 42.53], [5.54, 11.05, 42.43], [2.78, 13.26, 42.3], [2.78, 17.65, 42.21], [2.78, 7.31, 41.97], [1.52, 13.1, 41.41], [4.04, 13.1, 41.41], [2.78, 9.77, 41.38], [5.55, 8.57, 40.3], [4.04, 16.1, 40.26], [1.52, 16.09, 40.26], [5.55, 11.04, 39.68], [2.78, 11.52, 39.39], [2.78, 15.89, 39.38], [2.78, 7.31, 39.26], [5.55, 9.58, 39.14], [5.55, 13.96, 39.13], [2.78, 14.44, 38.83], [4.29, 9.38, 38.26], [1.27, 9.38, 38.26], [2.78, 16.9, 38.23], [5.55, 15.7, 37.15], [1.27, 12.37, 37.11], [4.29, 12.37, 37.11], [2.78, 7.32, 36.54], [5.55, 7.79, 36.24], [5.55, 12.17, 36.24], [2.78, 14.44, 36.11], [5.55, 16.71, 35.99], [2.78, 10.23, 35.98], [5.55, 10.71, 35.69], [4.29, 16.51, 35.11], [1.27, 16.51, 35.11], [5.55, 13.18, 35.08], [2.78, 11.98, 34.0], [4.04, 8.65, 33.96], [1.52, 8.65, 33.96], [2.79, 14.44, 33.4], [0.02, 14.95, 33.16], [2.78, 8.47, 33.08], [0.03, 10.7, 32.93], [2.8, 12.99, 32.84], [2.77, 17.37, 32.76], [5.55, 17.89, 32.47], [1.54, 12.8, 31.95], [4.07, 12.78, 31.98], [2.78, 9.53, 31.96], [5.53, 8.38, 30.89], [4.13, 15.65, 30.96], [1.62, 15.86, 30.57], [0.07, 10.83, 30.16], [2.83, 11.1, 29.9], [2.99, 15.52, 29.89], [5.45, 17.99, 29.77], [0.05, 9.33, 29.66], [0.11, 13.66, 29.84], [2.91, 14.05, 29.4], [4.32, 9.16, 28.83], [1.35, 9.11, 28.88], [3.35, 16.5, 28.78]], "largest_force_eV_per_A": 0.049}, "notes_on_the_results": {"warnings": ["ZnAl₂Se₄'s bare levels, and so the dipole, are those of its partly filled plane, and may be far from a real surface's. So may the line-up, where the crystals hardly bond."]}, "run_times": ["structure search with the learned potential PET-MAD and D3 (254 atoms): 718 s on 16 vCPUs (AMD EPYC).", "r²SCAN+rVV10 potentials and edges of a bulk crystal in our DFT code, 2 runs (7 to 13 atoms): 5 to 7 s each on 16 vCPUs (AMD EPYC).", "HSE06 band edges of a bulk crystal in our DFT code, 2 runs (7 to 13 atoms): 12 to 21 s each on 16 vCPUs (AMD EPYC, Intel Xeon).", "r²SCAN+rVV10 relaxation of a slab in our DFT code, 3 runs (98 to 254 atoms): 376 to 3,127 s each on 16 vCPUs (Intel Xeon).", "r²SCAN+rVV10 single point of a slab in our DFT code, 3 runs (98 to 254 atoms): 108 to 791 s each on 16 vCPUs (AMD EPYC, Intel Xeon)."]}